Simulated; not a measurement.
{"property": "nucleation of a metal on a surface: a small cluster, flat against heaped", "metal": "Mo", "atoms": 3, "substrate": "bare Si(100), with buckled dimers (p(2×2))", "series": ["Mo clusters on bare Si(100), with buckled dimers (p(2×2)), by the number of atoms", "Clusters of 3 atoms on bare Si(100), with buckled dimers (p(2×2)), by the metal", "Clusters of 3 Mo atoms, by the substrate"], "slab": "The slab was cut from the bulk crystal, with 7 atomic layers and an H-capped back. The lowest 2 layers and their H are held. Its cell has 72 atoms. The p(2×2) buckling stands in for the real face's closely related c(4×2).", "method": "Plane-wave PAW DFT, with a dipole correction, a 2×2 k-mesh shifted off Γ and 0.03 eV of Gaussian smearing, from which the energies are extrapolated to none. r²SCAN+rVV10 (cutoff 510 eV) chose the structures. PBEsol (510 eV) and rev-vdW-DF2 (510 eV) relaxed those again wherever they give a value, with no wider search. All are on r²SCAN+rVV10's lattice. In the DFT code each final energy had a search for lower electronic states with collinear spins, which doesn't try every magnetic order. There is no spin–orbit, zero-point or thermal term, and no vibrations were calculated. The free atom is in each method's lowest state, which needn't be the real atom's.", "search": "The learned potentials PET-MAD-S v1.6.0 and PET-OMat-S v1.0.0 (with D3) and a third one relaxed 434 random, grown and altered starts, some of them as deep as the lone adatom, and any that split or came within 4.3 Å of its periodic image was dropped. r²SCAN+rVV10 at 450 eV on a 1×1 k-mesh shifted off Γ began to relax 26 of their low structures, and went on with 8, of which 4 had the full settings. A potential also chose some of the relaxations' steps, but every structure here ends on DFT's own forces (at most 0.06 eV/Å, or 0.08 in the other relaxed methods).", "definitions": "A cluster is heaped if an atom sits on top of others, or stands over 1.2 Å above one and clearly further from the slab, so an upright one counts. Any other is called flat, and can be tilted, puckered or even three-dimensional. Either may be a saddle. One under which a bond of the slab has parted counts apart, as reacted. Reactions, alloying and defects weren't searched for. But for their difference, the energies are of the lower of flat and heaped, and a positive binding is a gain.", "known_errors": "This method missed our own marks against measurements. In r²SCAN+rVV10, dimers' binding on metals had a median error of 47% (0.09 eV; always guessing the measured median gives 34%), too strong in 6 of 14, with the right sign in 10 of 11 changes over 0.1 eV. Lone atoms' binding, nearly all on metals, had a median error of 26% (0.53 eV; always guessing the measured median gives 15%), too strong in 21 of 26, with the right sign in 48 of 62 changes over 0.1 eV. Whether the flat cluster of six is the lower gave the observed wetting in 50 of 59 pairs, and wrongly said 'wets' in 9 and 'does not wet' in 0, while guessing that metals alone are wetted gets 50. No nitride, silica or passivated face was among these. A search of twice the effort from another seed, on 25 random pairs of this sort, ended over 0.1 eV lower for 8 of 129 structures and as much higher for 1 (by at most 1.2 eV, or 11% of that one's binding against free atoms). It found 6 forms that the first hadn't, and missed 3. With a denser mesh (and a metal one layer thicker) or a wider sheet, the binding per atom of 12 clusters of four against free atoms moved by at most 0.09 eV (2%). Heaped less flat moved by at most 0.11 eV (10% of its mean size), but for one case whose new search missed the lowest heap, by 2.0 eV.", "doubts": ["Some of these results are doubtful; see the notes after them."], "note": "Its flat form's atoms differ in height by 1.8 Å, so that form isn't a level layer.", "energies_eV": {"heaped less flat, for the whole cluster (positive if flat is lower)": {"r²SCAN+rVV10": -0.07, "PBEsol": -0.34, "rev-vdW-DF2": -0.31}, "binding per atom, against lone adatoms": {"r²SCAN+rVV10": 0.42, "PBEsol": 0.13, "rev-vdW-DF2": 0.34}, "binding of the last atom, against a lone adatom": {"r²SCAN+rVV10": 0.33, "PBEsol": 0.58, "rev-vdW-DF2": 0.77}, "energy per atom over the bulk metal": {"r²SCAN+rVV10": 1.47, "PBEsol": 1.38, "rev-vdW-DF2": 1.44}, "binding per atom, against free atoms": {"r²SCAN+rVV10": 4.52, "PBEsol": 5.74, "rev-vdW-DF2": 5.32}}, "agreement_on_the_sign": {"heaped less flat, for the whole cluster (positive if flat is lower)": "all 3 methods agree", "binding per atom, against lone adatoms": "all 3 methods agree"}, "reacted_over_the_lowest_intact_in_r²SCAN+rVV10_eV": -0.09, "structures_in_r²SCAN+rVV10": {"surface_cell_ang": [[10.87, 0.0], [0.0, 10.87]], "flat": {"shape": "planar", "raised_atoms": 0, "distances_between_neighbours_ang": [2.24, 2.6, 2.61], "each_atom's_nearest_in_the_slab_ang": ["Si 2.54, Si 2.55, Si 2.56", "Si 2.51, Si 2.62, Si 2.63, Si 2.74, Si 2.75, Si 2.84", "Si 2.52, Si 2.54, Si 2.54"], "heights_over_the_clean_slab's_highest_atom_but_H_ang": [0.69, -1.14, 0.7], "largest_move_of_a_slab_atom_but_H_ang": 0.77, "bader_charge_e": 1.02, "atoms'_Hirshfeld_moments_muB": [0.9, -0.6, -0.5], "moment_of_the_cell_muB": -2.0, "highest_filled_and_lowest_empty_level_on_the_mesh_from_the_vacuum_eV": [-4.77, -4.47], "binding_within_the_cluster_lifted_off_and_frozen_eV": 3.66, "binding_of_that_frozen_cluster_to_the_slab_eV": 9.82, "distance_to_its_periodic_image_ang": 9.2, "atoms_from_its_middle_ang": ["Mo 1.14 -0.44 0.61", "Mo -0.68 -0.70 -1.22", "Mo -0.46 1.14 0.61"], "nearest_slab_atoms_ang": ["Si 0.46 0.44 -3.14", "Si -2.75 0.91 -0.41", "Si 0.94 -2.76 -0.39", "Si 0.12 3.46 -0.25", "Si -0.91 1.85 -1.78", "Si 1.88 -0.94 -1.78", "Si 3.48 0.09 -0.26", "Si -2.36 -2.39 -2.78", "Si -0.99 -1.02 -4.27", "Si -0.86 -3.79 -1.55", "Si -3.78 -0.91 -1.55"]}, "heaped": {"shape": "planar", "raised_atoms": 1, "distances_between_neighbours_ang": [2.19, 2.36, 2.85], "each_atom's_nearest_in_the_slab_ang": ["Si 2.66, Si 2.66", "Si 2.48, Si 2.64, Si 2.66, Si 2.66, Si 2.68, Si 2.68", "Si 2.60, Si 2.60, Si 2.69, Si 2.69"], "heights_over_the_clean_slab's_highest_atom_but_H_ang": [1.02, -1.28, 0.06], "largest_move_of_a_slab_atom_but_H_ang": 0.88, "bader_charge_e": 1.17, "atoms'_Hirshfeld_moments_muB": [0.1, 0.0, 0.0], "moment_of_the_cell_muB": 0.0, "highest_filled_and_lowest_empty_level_on_the_mesh_from_the_vacuum_eV": [-4.65, -4.16], "binding_within_the_cluster_lifted_off_and_frozen_eV": 4.03, "binding_of_that_frozen_cluster_to_the_slab_eV": 9.52, "distance_to_its_periodic_image_ang": 9.4, "atoms_from_its_middle_ang": ["Mo 0.34 0.34 1.09", "Mo 0.72 0.72 -1.21", "Mo -1.06 -1.06 0.13"], "nearest_slab_atoms_ang": ["Si -0.53 -0.53 -2.95", "Si -0.20 -3.51 -0.06", "Si -3.51 -0.20 -0.06", "Si 2.28 2.28 -2.67", "Si -0.93 2.42 0.03", "Si 2.42 -0.93 0.03", "Si 0.87 -1.91 -1.55", "Si -1.91 0.87 -1.55", "Si 3.60 0.75 -1.33", "Si 0.75 3.60 -1.33", "Si 0.90 0.90 -4.18"]}, "reacted": {"shape": "planar", "distances_between_neighbours_ang": [2.26, 2.57, 3.02], "each_atom's_nearest_in_the_slab_ang": ["Si 2.42, Si 2.43, Si 2.50", "Si 2.48, Si 2.57, Si 2.61", "Si 2.45, Si 2.45, Si 2.57, Si 2.62, Si 2.66"], "heights_over_the_clean_slab's_highest_atom_but_H_ang": [0.6, 0.24, -1.34], "slab_bonds_parted": {"Si–Si": 3}, "largest_move_of_a_slab_atom_but_H_ang": 3.41, "bader_charge_e": 0.96, "atoms'_Hirshfeld_moments_muB": [0.0, 0.0, 0.0], "moment_of_the_cell_muB": 0.0, "highest_filled_and_lowest_empty_level_on_the_mesh_from_the_vacuum_eV": [-4.79, -4.43], "distance_to_its_periodic_image_ang": 8.8, "atoms_from_its_middle_ang": ["Mo 0.92 1.00 0.76", "Mo -1.17 0.22 0.41", "Mo 0.26 -1.22 -1.17"], "nearest_slab_atoms_ang": ["Si 0.01 1.33 -1.46", "Si 1.21 -1.39 1.08", "Si 1.74 -0.04 -2.74", "Si 1.00 3.34 -0.12", "Si -2.95 1.93 -0.30", "Si -2.40 -1.29 -1.33", "Si -1.15 -2.85 -2.66", "Si 0.27 -1.44 -4.02", "Si 3.14 -1.39 -1.33", "Si 2.10 -3.20 -0.12", "Si 0.29 -4.21 -1.34"]}}, "lone_adatom": {"binding_against_the_free_atom_eV": {"r²SCAN+rVV10": 4.1, "PBEsol": 5.61, "rev-vdW-DF2": 4.98}, "in_r²SCAN+rVV10": {"each_atom's_nearest_in_the_slab_ang": ["Si 2.38, Si 2.38, Si 2.41, Si 2.41, Si 2.50, Si 2.50"], "heights_over_the_clean_slab's_highest_atom_but_H_ang": [0.08], "largest_move_of_a_slab_atom_but_H_ang": 0.54, "bader_charge_e": 0.29, "atoms'_Hirshfeld_moments_muB": [1.1], "moment_of_the_cell_muB": 2.0, "highest_filled_and_lowest_empty_level_on_the_mesh_from_the_vacuum_eV": [-4.81, -4.6]}}, "free_atom's_unpaired_electrons": {"r²SCAN+rVV10": 6.0, "PBEsol": 6.0, "rev-vdW-DF2": 6.0, "HSE06+D3(BJ)": 6.0}, "bulk_metal_cohesive_energy_eV": {"r²SCAN+rVV10": 5.99, "PBEsol": 7.12, "rev-vdW-DF2": 6.76}, "clean_slab_in_r²SCAN+rVV10": {"band_edges_from_the_vacuum_on_a_2x2_mesh_through_Gamma_eV": [-5.36, -4.98]}, "other_runs": "Those of the lone adatom, the clean slab and the other references are in this pair's record of two atoms, and each smaller cluster's in its own.", "notes_on_the_results": {"doubts": ["Under the flat cluster of 2, a slab atom over 4.5 Å away moved by 0.4 Å, so its energy may include a change of the surface itself.", "Under the heaped cluster of 2, a slab atom over 4.5 Å away moved by 0.5 Å, so its energy may include a change of the surface itself.", "An atom of the heaped cluster of 2 lies 1.2 Å below the slab's highest atom but H, and so in the surface or a hollow of it.", "An atom of the flat cluster lies 1.1 Å below the slab's highest atom but H, and so in the surface or a hollow of it.", "Under the heaped cluster, a slab atom over 4.5 Å away moved by 0.5 Å, so its energy may include a change of the surface itself.", "An atom of the heaped cluster lies 1.3 Å below the slab's highest atom but H, and so in the surface or a hollow of it.", "The lone adatom is only metastable. A separate search found one that stretches or opens a bond of the surface, and is more strongly bound by 1.54 eV in r²SCAN+rVV10 (27% of its binding).", "With 2 and 3 Mo a reacted structure lies lower in r²SCAN+rVV10, so the intact ones that the energies use are only metastable.", "The program questioned the state or energy of the lone adatom in HSE06+D3(BJ) (changed_filling, dispersion_reference_change), the heaped cluster of 2 in HSE06+D3(BJ) (dispersion_reference_change) and the clean slab in HSE06+D3(BJ) (dispersion_reference_change)."]}, "run_times": ["relaxations with a learned potential, and not DFT, 4 runs (75 atoms): 1 to 18 s each on one shared H100.", "search for a cluster's structures on the learned potential PET-MAD-S v1.6.0 (75 atoms): 517 s on 8 vCPUs (AMD EPYC).", "search for a cluster's structures on the learned potential PET-OMat-S v1.0.0 (75 atoms): 379 s on 8 vCPUs (AMD EPYC).", "r²SCAN+rVV10 points of a first look at a cluster, in the DFT code, 12 runs (75 atoms): 159 to 582 s each on 8 vCPUs (AMD EPYC).", "r²SCAN+rVV10 points of a first look at a cluster (first steps chosen on PET-MAD-S v1.6.0, corrected to them), in the DFT code, 8 runs (75 atoms): 146 to 295 s each on 8 vCPUs (AMD EPYC).", "r²SCAN+rVV10 points of a first look at a cluster (first steps chosen on PET-OMat-S v1.0.0, corrected to them), in the DFT code, 4 runs (75 atoms): 190 to 287 s each on 8 vCPUs (AMD EPYC).", "r²SCAN+rVV10 points that relax a cluster (first steps chosen on PET-OMat-S v1.0.0, corrected to them), in the DFT code, 3 runs (75 atoms): 132 to 432 s each on 8 vCPUs (AMD EPYC, Intel Xeon).", "r²SCAN+rVV10 points that relax a cluster, in the DFT code, 3 runs (75 atoms): 34 to 459 s each on 8 vCPUs (AMD EPYC).", "r²SCAN+rVV10 points that relax a cluster (first steps chosen on PET-MAD-S v1.6.0, corrected to them), in the DFT code, 2 runs (75 atoms): 205 to 442 s each on 8 vCPUs (AMD EPYC).", "r²SCAN+rVV10 points that relax a cluster, with the search for lower states (first steps chosen on PET-OMat-S v1.0.0, corrected to them), in the DFT code, 2 runs (75 atoms): 447 to 672 s each on 16 vCPUs (AMD EPYC).", "r²SCAN+rVV10 points that relax a cluster, with the search for lower states (first steps chosen on PET-MAD-S v1.6.0, corrected to them), in the DFT code (75 atoms): 481 s on 16 vCPUs (AMD EPYC).", "r²SCAN+rVV10 points that relax a cluster, with the search for lower states, in the DFT code (75 atoms): 272 s on 16 vCPUs (AMD EPYC).", "search for a cluster's structures at the lone adatom's depth, on the learned potential PET-MAD-S v1.6.0, 2 runs (75 atoms): 89 to 124 s each on 16 vCPUs (AMD EPYC, Intel Xeon).", "search for a cluster's structures at the lone adatom's depth, on the learned potential PET-OMat-S v1.0.0, 2 runs (75 atoms): 64 to 71 s each on 16 vCPUs (AMD EPYC, Intel Xeon).", "r²SCAN+rVV10 points of a first look at a cluster (first steps chosen on PET-MAD-S v1.6.0, corrected to them), in the DFT code (75 atoms): 23 s on one H100.", "r²SCAN+rVV10 points of a first look at a cluster (first steps chosen on PET-OMat-S v1.0.0, corrected to them), in the DFT code (75 atoms): 24 s on one H100.", "PBEsol points that relax a cluster, with the search for lower states (first steps chosen on PET-OMat-S v1.0.0, corrected to them), in the DFT code, 2 runs (75 atoms): 347 to 370 s each on 16 vCPUs (AMD EPYC).", "rev-vdW-DF2 points that relax a cluster, with the search for lower states (first steps chosen on PET-OMat-S v1.0.0, corrected to them), in the DFT code, 2 runs (75 atoms): 457 to 543 s each on 16 vCPUs (AMD EPYC).", "r²SCAN+rVV10 single points of a cluster lifted off its slab, with the search for lower states, in the DFT code, 2 runs (3 atoms): 96 to 180 s each on 8 vCPUs (AMD EPYC).", "rev-vdW-DF2 points that relax a cluster, with the search for lower states, in the DFT code (75 atoms): 95 s on 16 vCPUs (AMD EPYC)."]}